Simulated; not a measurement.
{"material": "Ia-3 La₂O₃(110) on Fd-3m MgAl₂O₄(110)", "family": "junctions of semiconductors and insulators", "design": {"substrate": "MgAl2O4", "film": "La2O3 Ia-3", "fit": 1}, "method": "One abrupt interface between two stoichiometric slabs in vacuum, at 0 K, with the film strained to the substrate. Indices are on the axes of each space group's standard setting. Each crystal was relaxed beforehand in r²SCAN+rVV10 in VASP. The learned potential PET-MAD ranked its faces and endings, and with D3 chose the arrangement, and but for magnetic metals and some other magnets set the film's thinning and inner displacements and each slab's far face, which DFT holds as they are. r²SCAN+rVV10 in our DFT code (PAW, 480 eV, dipole correction) relaxed up to 6 Å on each side of the interface, and the same atoms of each slab alone, for up to three pairs of endings. The values are those of the pair with the highest work of separation less the cost of its two cuts, which is the potential's less what the bare slabs gain in DFT. Band edges are those of the unstrained bulk crystals in HSE06, plus any spin–orbit shift from r²SCAN in VASP, lined up by the atoms' potentials in each slab's middle, and followed to the interface along any field there.", "check_against_measurements": {"summary": "The valence offsets were compared with published measurements on 103 pairs, whatever face was measured, and the conduction offsets on 40, many of them derived from measured gaps. They were 0.91 and 0.93 eV off (root mean square). Half of the valence offsets were within 0.38 eV, but 19 missed by over 1 eV, and the worst by 3.9 eV. Sorted afterwards, those with a face that is said to be made neutral by a partly filled plane, or with a warning of a field, did no better than predicting no change, and those with a gap of over 6 eV were about 1.2 eV off. The work and the dipole are unchecked. About a fifth of the library was added after this comparison: most of its magnets, ordered alloys and semimetals, every crystal of over 24 atoms, and those with Pr, Nd or a noble gas.", "properties": {"valence offset": {"bar": "missed, with a mean error in a change of 0.92 eV, against a bar of 0.35 and 1.76 for predicting no change", "least_change_taken_as_resolved": "0.95 eV"}, "conduction offset": {"bar": "missed, with a mean error in a change of 0.70 eV, against a bar of 0.35 and 1.42 for predicting no change", "least_change_taken_as_resolved": "0.95 eV"}}}, "known_limit": "Our DFT code often warns that a k-mesh, which is shifted off Γ, lacks the crystal's symmetry. For 107 bulk crystals with that warning, the HSE06 gaps were within 0.1 eV of VASP's. Its effect on the slabs is untested.", "warnings": ["Only those faces of La₂O₃ that have small cells were tried, so it may have one of lower energy.", "Nothing tests how far the two crystals would react in time, or whether this interface could be grown. Other faces, endings or oxygen contents can give very different values."], "caution": "Some of these results are doubtful; see the notes after them.", "substrate": {"formula": "MgAl2O4", "space_group": "Fd-3m", "lattice_lengths_A": [8.062, 8.062, 8.062], "face": "(110)", "cells_in_the_ending": 1, "outer_planes_before_relaxing": "AlO, O at 0.3 Å, Mg₂Al₂O₄ at 1.6 Å, Al₂O₂ at 2.9 Å (the cut goes through a plane of Al₂O₂, and leaves it partly filled, with AlO)", "on_the_relaxed_bare_face": "each element's outermost atom lies at a depth of 0.0 Å for O, 0.3 Å for Al and 1.1 Å for Mg", "hse06_gap_eV": 7.27, "r2scan_rvv10_gap_without_spin_orbit_coupling_eV": 6.22, "spin_orbit_coupling_included": false, "bare_ionisation_energy_eV": 8.23, "bare_electron_affinity_eV": 0.96}, "film": {"formula": "La2O3", "space_group": "Ia-3", "lattice_lengths_A": [11.335, 11.335, 11.335], "face": "(110)", "cells_in_the_ending": 1, "outer_planes_before_relaxing": "LaO₃, La₃O₃ at 0.4 Å, La₃O₄ at 2.2 Å, LaO₂ at 2.5 Å", "on_the_relaxed_bare_face": "each element's outermost atom lies at a depth of 0.0 Å for O and 0.1 Å for La", "note": "The lattice lengths are the unstrained crystal's, and the bare levels the strained film's.", "hse06_gap_eV": 4.91, "r2scan_rvv10_gap_without_spin_orbit_coupling_eV": 3.78, "spin_orbit_coupling_included": true, "bare_ionisation_energy_eV": 5.19, "bare_electron_affinity_eV": 0.28}, "fit": "1 cell of La₂O₃(110) on 2 of MgAl₂O₄(110), with [1-11] along [1-1-2], in 91.9 Å² and 296 atoms; the film is strained by +0.6% and +0.6% in the plane and −0.5% along its normal", "values": {"valence_offset_eV": 1.3, "conduction_offset_eV": -1.06, "work_of_separation_J_per_m2": 1.36, "shortest_distance_across_A": 1.79, "interface_dipole_eV": -1.74, "alignment": "straddling (type I), with the lower conduction edge in La₂O₃ and the higher valence edge in La₂O₃"}, "standard_errors": {"work_of_separation_J_per_m2": 0.02, "valence_offset_eV": 0.11, "conduction_offset_eV": 0.11, "interface_dipole_eV": 0.05, "shortest_distance_across_A": 0.01}, "definitions": {"valence_offset_eV": "The film's valence edge less the substrate's.", "conduction_offset_eV": "The film's conduction edge less the substrate's.", "work_of_separation_J_per_m2": "The energy to part the interface into two relaxed slabs, with the film still strained.", "shortest_distance_across_A": "The shortest distance between an atom of the substrate and one of the film.", "interface_dipole_eV": "How far joining raises the film's levels against the substrate's, from where a common vacuum level puts them.", "standard_errors": "Rough allowances for tied endings, a field in a slab, charge in r²SCAN's bands or a semimetal's gap on the k-mesh. They aren't statistical, and leave out the method's own error."}, "search": ["the learned potential PET-MAD, with D3's dispersion, relaxed 32 placings of 2 pairs of endings, and has a work of separation of 1.42 J/m² for this one", "MgAl₂O₄ ends, before relaxing and in one cell of its face, in AlO, O at 0.3 Å, Mg₂Al₂O₄ at 1.6 Å, Al₂O₂ at 2.9 Å (the cut goes through a plane of Al₂O₂, and leaves it partly filled, with AlO)", "La₂O₃ ends, before relaxing and in one cell of its face, in LaO₃, La₃O₃ at 0.4 Å, La₃O₄ at 2.2 Å, LaO₂ at 2.5 Å"], "other_endings": ["in the same DFT with La₂O₃ ending in La₃O₄, LaO₂ at 0.4 Å, LaO₃ at 2.0 Å, La₃O₃ at 2.4 Å, which ranks 0.05 J/m² behind: valence offset +1.51 eV, conduction offset −0.85 eV, dipole −1.65 eV and work of separation 1.31 J/m², with a bare ionisation energy of 5.07 eV for La₂O₃ and O–Al nearest across (its joined cell's furthest atom, of O, moved 1.19 Å)", "another pair of endings ties with the first, in this ranking or in the potential's alone, so its values could have come first"], "bonding": "shortest distance across 1.79 Å (O–Al, the film's atom first); contacts within 1.17 times their covalent radii and 0.7 Å of both atoms' shortest: O–Al 3.3 per nm² at 1.79–1.93 Å, La–O 4.4 per nm² at 2.35–2.72 Å, La–Al 1.1 per nm² at 3.24 Å", "structure": {"cell_A": [[5.7, 8.062, 0.0], [-5.7, 8.062, 0.0], [0.0, 0.0, 53.76]], "symbols": "O Al O Mg Mg Al Al O O O O O O Al Al O O Mg Mg Al Al O O O O O O Al Al O O Mg Mg Al Al O O O O O O Al Al O O Mg Mg Al Al O O O O O O Al Al O O Mg Mg Al Al O O O O O O Al Al O O Mg Mg Al Al O O O O O O Al Al O O Mg Mg Al Al O O O O O Al O O Al O Mg Mg Al Al O O O O O O Al Al O O Mg Mg Al Al O O O O O O Al Al O O Mg Mg Al Al O O O O O O Al Al O O Mg Mg Al Al O O O O O O Al Al O O Mg Mg Al Al O O O O O O Al Al O O Mg Mg Al Al O O O O O O Al Al O O Mg Mg Al Al O O O O O Al O La O O O La La O O O La O La O O La La O O La O La O O O La La O O O La O La O O La La O O La O La O O O La La O O O La O La O O La La O O La O La O O O La La O O O La O La O O La La O O La O La O O O La La O O O La O La O O La La O O La O", "substrate_atoms": 196, "positions_from_the_learned_potential_A": [[-2.0, 12.61, 7.14], [-2.69, 11.06, 7.48], [-2.77, 9.26, 7.35], [2.95, 5.98, 8.34], [-0.22, 4.13, 8.39], [-4.13, 8.95, 8.62], [-1.53, 8.94, 8.76], [-1.49, 10.8, 8.81], [4.38, 7.2, 8.66], [1.48, 2.97, 8.41], [1.4, 7.17, 8.55], [-2.92, 9.21, 9.96], [0.07, 0.91, 9.68], [0.06, 15.05, 9.83], [-2.83, 11.1, 10.11], [2.86, 4.9, 10.09], [0.0, 5.12, 10.06], [0.01, 1.99, 11.35], [-2.85, 7.97, 11.45], [-1.41, 13.12, 11.38], [1.42, 5.05, 11.37], [1.26, 6.92, 11.38], [1.56, 3.14, 11.4], [4.46, 6.94, 11.4], [-1.56, 11.19, 11.46], [-0.0, 13.21, 12.66], [2.85, 4.93, 12.66], [-2.85, 11.08, 12.81], [-0.0, 15.12, 12.81], [-0.0, 0.9, 12.96], [-2.85, 9.18, 12.96], [2.85, 6.05, 14.24], [-0.0, 12.09, 14.24], [-4.28, 9.07, 14.24], [-1.43, 9.07, 14.24], [-1.58, 10.98, 14.24], [4.43, 7.16, 14.24], [1.58, 2.91, 14.24], [1.27, 7.16, 14.24], [-2.85, 9.18, 15.51], [-0.0, 8.96, 15.51], [-0.0, 7.05, 15.66], [-2.85, 11.08, 15.66], [2.85, 4.93, 15.82], [-0.0, 13.21, 15.82], [-0.0, 10.08, 17.09], [-2.85, 8.06, 17.09], [-1.43, 13.1, 17.09], [1.43, 5.04, 17.09], [1.27, 6.95, 17.09], [1.58, 3.13, 17.09], [4.43, 6.95, 17.09], [-1.58, 11.19, 17.09], [-0.0, 5.15, 18.36], [2.85, 4.93, 18.36], [-2.85, 11.08, 18.51], [-0.0, 7.05, 18.51], [-0.0, 8.96, 18.67], [-2.85, 9.18, 18.67], [2.85, 6.05, 19.94], [0.0, 4.03, 19.94], [-4.28, 9.07, 19.94], [-1.43, 9.07, 19.94], [-1.58, 10.98, 19.94], [4.43, 7.16, 19.94], [1.58, 2.91, 19.94], [1.27, 7.16, 19.94], [-2.85, 9.18, 21.21], [-0.0, 0.9, 21.21], [-0.0, 7.05, 21.36], [-2.85, 11.08, 21.36], [2.85, 4.93, 21.52], [-0.0, 5.15, 21.52], [0.02, 2.0, 22.81], [-2.86, 8.0, 22.73], [-1.43, 13.13, 22.78], [1.42, 5.05, 22.79], [1.23, 6.95, 22.79], [1.57, 3.16, 22.77], [4.45, 6.93, 22.78], [-1.55, 11.23, 22.83], [-0.0, 5.13, 24.13], [2.82, 4.97, 24.07], [-2.93, 11.18, 24.24], [0.01, 6.98, 24.32], [0.02, 0.83, 24.41], [-2.87, 9.27, 24.17], [2.77, 6.04, 25.77], [-0.09, 4.01, 25.76], [-4.16, 8.95, 25.45], [-1.6, 9.16, 25.43], [-1.65, 10.99, 25.69], [4.36, 7.14, 25.56], [1.46, 2.83, 25.57], [1.33, 7.31, 25.51], [-2.94, 9.14, 26.81], [-3.32, 11.03, 27.24], [2.69, 4.78, 27.23], [-2.0, 4.55, 7.14], [3.01, 11.06, 7.48], [2.93, 9.26, 7.35], [-2.75, 5.98, 8.34], [-0.22, 12.19, 8.39], [1.57, 8.95, 8.62], [4.17, 8.94, 8.76], [-1.49, 2.74, 8.81], [-1.32, 7.2, 8.66], [1.48, 11.03, 8.41], [-4.3, 7.17, 8.55], [2.78, 9.21, 9.96], [0.07, 8.97, 9.68], [0.06, 6.99, 9.83], [2.87, 11.1, 10.11], [-2.84, 4.9, 10.09], [0.0, 13.18, 10.06], [0.01, 10.05, 11.35], [2.85, 7.97, 11.45], [-1.41, 5.06, 11.38], [1.42, 13.11, 11.37], [-4.44, 6.92, 11.38], [1.56, 11.2, 11.4], [-1.24, 6.94, 11.4], [-1.56, 3.13, 11.46], [-0.0, 5.15, 12.66], [-2.85, 4.93, 12.66], [2.85, 11.08, 12.81], [-0.0, 7.05, 12.81], [0.0, 8.96, 12.96], [2.85, 9.18, 12.96], [-2.85, 6.05, 14.24], [-0.0, 4.03, 14.24], [1.43, 9.07, 14.24], [4.28, 9.07, 14.24], [-1.58, 2.91, 14.24], [-1.27, 7.16, 14.24], [1.58, 10.98, 14.24], [-4.43, 7.16, 14.24], [2.85, 9.18, 15.51], [-0.0, 0.9, 15.51], [0.0, 15.12, 15.66], [2.85, 11.08, 15.66], [-2.85, 4.93, 15.82], [-0.0, 5.15, 15.82], [-0.0, 2.02, 17.09], [2.85, 8.06, 17.09], [-1.43, 5.04, 17.09], [1.43, 13.1, 17.09], [-4.43, 6.95, 17.09], [1.58, 11.19, 17.09], [-1.27, 6.95, 17.09], [-1.58, 3.13, 17.09], [-0.0, 13.21, 18.36], [-2.85, 4.93, 18.36], [2.85, 11.08, 18.51], [0.0, 15.12, 18.51], [-0.0, 0.9, 18.67], [2.85, 9.18, 18.67], [-2.85, 6.05, 19.94], [-0.0, 12.09, 19.94], [1.43, 9.07, 19.94], [4.28, 9.07, 19.94], [-1.58, 2.91, 19.94], [-1.27, 7.16, 19.94], [1.58, 10.98, 19.94], [-4.43, 7.16, 19.94], [2.85, 9.18, 21.21], [0.0, 8.96, 21.21], [-0.0, 15.12, 21.36], [2.85, 11.08, 21.36], [-2.85, 4.93, 21.52], [-0.0, 13.21, 21.52], [-0.0, 10.06, 22.72], [2.85, 7.98, 22.72], [-1.41, 5.05, 22.79], [1.44, 13.13, 22.77], [-4.43, 6.93, 22.77], [1.56, 11.22, 22.84], [-1.24, 6.96, 22.81], [-1.56, 3.14, 22.74], [0.02, 13.17, 24.06], [-2.82, 4.93, 24.05], [2.94, 11.12, 24.15], [0.03, 15.0, 24.34], [0.05, 9.39, 24.59], [2.81, 9.23, 24.19], [-2.71, 6.08, 25.69], [0.02, 11.53, 25.0], [1.61, 9.04, 25.54], [4.16, 8.9, 25.38], [-1.45, 2.67, 25.47], [-1.29, 7.42, 25.55], [1.7, 11.04, 25.78], [-4.3, 7.16, 25.53], [2.98, 9.14, 26.82], [3.11, 11.11, 26.91], [-1.8, 4.72, 26.77], [1.83, 10.69, 46.62], [-4.81, 9.14, 46.52], [0.17, 4.95, 46.58], [3.14, 8.73, 46.43], [1.52, 6.96, 46.37], [-4.21, 6.97, 46.42], [3.05, 5.31, 46.12], [0.27, 9.19, 46.21], [0.81, 12.79, 46.33], [1.75, 3.27, 46.23], [-2.51, 6.92, 44.93], [4.72, 9.19, 44.84], [3.1, 11.14, 44.76], [-2.22, 10.84, 44.62], [-0.99, 12.93, 44.62], [-1.03, 4.97, 44.57], [0.2, 15.12, 44.51], [0.53, 6.83, 44.28], [-1.04, 8.79, 44.31], [0.46, 3.08, 44.27], [-3.86, 6.72, 42.73], [3.12, 5.16, 42.7], [3.56, 8.89, 42.72], [0.48, 12.71, 42.59], [2.16, 10.99, 42.54], [-3.53, 11.02, 42.54], [0.46, 9.29, 42.47], [-2.2, 5.05, 42.4], [-2.62, 8.76, 42.38], [1.87, 7.19, 42.33], [0.46, 2.85, 40.87], [-1.01, 13.25, 40.79], [0.58, 15.18, 40.78], [0.15, 6.82, 40.66], [4.7, 8.98, 40.57], [-1.0, 8.98, 40.57], [-2.17, 11.14, 40.48], [3.12, 10.83, 40.36], [-0.99, 4.71, 40.34], [3.23, 7.04, 40.27], [1.85, 2.7, 38.8], [0.59, 9.19, 38.74], [0.17, 12.92, 38.72], [-2.47, 8.67, 38.64], [-4.17, 6.95, 38.58], [1.52, 6.96, 38.57], [-2.46, 5.24, 38.51], [0.17, 1.0, 38.43], [0.59, 4.73, 38.42], [1.84, 11.22, 38.35], [3.23, 6.88, 36.88], [-1.0, 9.21, 36.81], [-2.58, 11.15, 36.79], [3.53, 10.84, 36.68], [-1.0, 4.94, 36.58], [-1.0, 13.01, 36.58], [0.16, 7.1, 36.49], [0.57, 14.86, 36.37], [4.7, 8.74, 36.36], [0.46, 11.06, 36.28], [1.85, 6.73, 34.81], [-2.59, 5.16, 34.75], [-2.18, 8.89, 34.73], [0.46, 4.64, 34.65], [-3.53, 11.0, 34.59], [2.18, 11.0, 34.59], [0.46, 1.22, 34.53], [3.53, 5.02, 34.44], [3.1, 8.76, 34.43], [-3.86, 7.2, 34.36], [0.49, 10.89, 32.9], [-1.01, 5.2, 32.84], [0.59, 7.13, 32.83], [0.13, 14.87, 32.71], [-0.99, 8.95, 32.61], [4.7, 9.0, 32.6], [-2.18, 3.1, 32.48], [-2.54, 10.82, 32.43], [-0.96, 12.75, 32.38], [-2.49, 7.04, 32.36], [1.83, 10.74, 30.78], [0.56, 1.14, 30.76], [0.32, 4.77, 30.92], [3.26, 8.73, 30.68], [1.63, 6.96, 30.63], [-4.25, 6.9, 30.58], [3.32, 5.19, 30.52], [0.13, 9.08, 30.48], [0.57, 12.71, 30.43], [1.91, 3.1, 30.43], [-2.34, 6.85, 29.29], [4.77, 9.12, 28.87], [3.16, 11.09, 28.7], [-2.17, 10.77, 28.74], [-1.09, 13.02, 28.59], [-0.92, 4.99, 28.91], [-0.21, 15.09, 28.87], [0.44, 6.82, 28.72], [-1.11, 8.52, 28.53], [0.71, 2.94, 28.18]], "relaxed_positions_A": [[-2.0, 12.61, 7.14], [-2.69, 11.06, 7.48], [-2.77, 9.26, 7.35], [2.95, 5.98, 8.34], [-0.22, 4.13, 8.39], [-4.13, 8.95, 8.62], [-1.53, 8.94, 8.76], [-1.49, 10.8, 8.81], [4.38, 7.2, 8.66], [1.48, 2.97, 8.41], [1.4, 7.17, 8.55], [-2.92, 9.21, 9.96], [0.07, 0.91, 9.68], [0.06, 15.05, 9.83], [-2.83, 11.1, 10.11], [2.86, 4.9, 10.09], [0.0, 5.12, 10.06], [0.01, 1.99, 11.35], [-2.85, 7.97, 11.45], [-1.41, 13.12, 11.38], [1.42, 5.05, 11.37], [1.26, 6.92, 11.38], [1.56, 3.14, 11.4], [4.46, 6.94, 11.4], [-1.56, 11.19, 11.46], [0.0, 13.21, 12.66], [2.85, 4.93, 12.66], [-2.85, 11.08, 12.81], [0.0, 15.12, 12.81], [0.0, 0.9, 12.96], [-2.85, 9.18, 12.96], [2.85, 6.05, 14.24], [0.0, 12.09, 14.24], [-4.28, 9.07, 14.24], [-1.43, 9.07, 14.24], [-1.58, 10.98, 14.24], [4.43, 7.16, 14.24], [1.58, 2.91, 14.24], [1.27, 7.16, 14.24], [-2.85, 9.18, 15.51], [0.0, 8.96, 15.51], [0.0, 7.05, 15.66], [-2.85, 11.08, 15.66], [2.85, 4.93, 15.82], [0.0, 13.21, 15.82], [0.0, 10.08, 17.09], [-2.85, 8.06, 17.09], [-1.43, 13.1, 17.09], [1.43, 5.04, 17.09], [1.27, 6.95, 17.09], [1.58, 3.13, 17.09], [4.43, 6.95, 17.09], [-1.58, 11.19, 17.09], [0.0, 5.15, 18.36], [2.85, 4.93, 18.36], [-2.85, 11.08, 18.51], [0.0, 7.05, 18.51], [0.0, 8.96, 18.67], [-2.85, 9.18, 18.67], [2.85, 6.05, 19.94], [0.0, 4.03, 19.94], [-4.28, 9.07, 19.94], [-1.43, 9.07, 19.94], [-1.58, 10.98, 19.94], [4.43, 7.16, 19.94], [1.58, 2.91, 19.94], [1.27, 7.16, 19.94], [-2.85, 9.18, 21.21], [0.0, 0.9, 21.21], [0.0, 7.05, 21.36], [-2.85, 11.08, 21.36], [2.85, 4.93, 21.52], [0.0, 5.15, 21.52], [0.02, 2.0, 22.82], [-2.86, 8.0, 22.74], [-1.43, 13.13, 22.79], [1.42, 5.05, 22.8], [1.23, 6.95, 22.79], [1.57, 3.16, 22.77], [4.45, 6.93, 22.78], [-1.55, 11.22, 22.82], [-0.0, 5.12, 24.13], [2.82, 4.97, 24.07], [-2.92, 11.18, 24.25], [0.02, 6.97, 24.34], [0.03, 0.83, 24.4], [-2.86, 9.27, 24.18], [2.79, 6.03, 25.79], [-0.09, 4.01, 25.81], [-4.16, 8.95, 25.45], [-1.6, 9.15, 25.44], [-1.66, 10.99, 25.69], [4.37, 7.14, 25.55], [1.46, 2.83, 25.57], [1.35, 7.3, 25.5], [-2.93, 9.15, 26.81], [-3.34, 11.02, 27.27], [2.68, 4.76, 27.24], [-2.0, 4.55, 7.14], [3.01, 11.06, 7.48], [2.93, 9.26, 7.35], [-2.75, 5.98, 8.34], [-0.22, 12.19, 8.39], [1.57, 8.95, 8.62], [4.17, 8.94, 8.76], [-1.49, 2.74, 8.81], [-1.32, 7.2, 8.66], [1.48, 11.03, 8.41], [-4.3, 7.17, 8.55], [2.78, 9.21, 9.96], [0.07, 8.97, 9.68], [0.06, 6.99, 9.83], [2.87, 11.1, 10.11], [-2.84, 4.9, 10.09], [0.0, 13.18, 10.06], [0.01, 10.05, 11.35], [2.85, 7.97, 11.45], [-1.41, 5.06, 11.38], [1.42, 13.11, 11.37], [-4.44, 6.92, 11.38], [1.56, 11.2, 11.4], [-1.24, 6.94, 11.4], [-1.56, 3.13, 11.46], [0.0, 5.15, 12.66], [-2.85, 4.93, 12.66], [2.85, 11.08, 12.81], [0.0, 7.05, 12.81], [0.0, 8.96, 12.96], [2.85, 9.18, 12.96], [-2.85, 6.05, 14.24], [0.0, 4.03, 14.24], [1.43, 9.07, 14.24], [4.28, 9.07, 14.24], [-1.58, 2.91, 14.24], [-1.27, 7.16, 14.24], [1.58, 10.98, 14.24], [-4.43, 7.16, 14.24], [2.85, 9.18, 15.51], [0.0, 0.9, 15.51], [0.0, 15.12, 15.66], [2.85, 11.08, 15.66], [-2.85, 4.93, 15.82], [0.0, 5.15, 15.82], [0.0, 2.02, 17.09], [2.85, 8.06, 17.09], [-1.43, 5.04, 17.09], [1.43, 13.1, 17.09], [-4.43, 6.95, 17.09], [1.58, 11.19, 17.09], [-1.27, 6.95, 17.09], [-1.58, 3.13, 17.09], [0.0, 13.21, 18.36], [-2.85, 4.93, 18.36], [2.85, 11.08, 18.51], [0.0, 15.12, 18.51], [0.0, 0.9, 18.67], [2.85, 9.18, 18.67], [-2.85, 6.05, 19.94], [0.0, 12.09, 19.94], [1.43, 9.07, 19.94], [4.28, 9.07, 19.94], [-1.58, 2.91, 19.94], [-1.27, 7.16, 19.94], [1.58, 10.98, 19.94], [-4.43, 7.16, 19.94], [2.85, 9.18, 21.21], [0.0, 8.96, 21.21], [0.0, 15.12, 21.36], [2.85, 11.08, 21.36], [-2.85, 4.93, 21.52], [0.0, 13.21, 21.52], [0.0, 10.05, 22.74], [2.85, 7.98, 22.73], [-1.41, 5.05, 22.8], [1.44, 13.13, 22.78], [-4.43, 6.92, 22.76], [1.57, 11.21, 22.83], [-1.24, 6.96, 22.81], [-1.55, 3.14, 22.74], [0.02, 13.16, 24.06], [-2.82, 4.93, 24.06], [2.95, 11.12, 24.16], [0.04, 15.01, 24.34], [0.06, 9.39, 24.61], [2.82, 9.23, 24.19], [-2.7, 6.08, 25.71], [0.03, 11.55, 25.06], [1.62, 9.03, 25.54], [4.18, 8.9, 25.38], [-1.44, 2.67, 25.48], [-1.27, 7.41, 25.56], [1.71, 11.03, 25.79], [-4.29, 7.16, 25.51], [3.0, 9.13, 26.83], [3.11, 11.09, 26.94], [-1.82, 4.71, 26.79], [1.8, 10.67, 46.71], [-4.85, 9.12, 46.61], [0.13, 4.93, 46.67], [3.1, 8.71, 46.52], [1.48, 6.94, 46.46], [-4.25, 6.95, 46.51], [3.02, 5.3, 46.21], [0.23, 9.17, 46.3], [0.77, 12.77, 46.42], [1.71, 3.25, 46.32], [-2.55, 6.9, 45.02], [4.68, 9.17, 44.93], [3.07, 11.12, 44.85], [-2.25, 10.82, 44.71], [-1.03, 12.91, 44.71], [-1.07, 4.95, 44.66], [0.16, 15.1, 44.6], [0.49, 6.81, 44.37], [-1.08, 8.77, 44.4], [0.43, 3.06, 44.36], [-3.9, 6.7, 42.82], [3.08, 5.14, 42.79], [3.52, 8.87, 42.81], [0.44, 12.69, 42.68], [2.12, 10.97, 42.63], [-3.57, 11.0, 42.63], [0.42, 9.28, 42.56], [-2.23, 5.03, 42.49], [-2.66, 8.74, 42.48], [1.83, 7.17, 42.42], [0.43, 2.83, 40.96], [-1.05, 13.23, 40.89], [0.54, 15.16, 40.87], [0.12, 6.8, 40.75], [4.66, 8.96, 40.66], [-1.04, 8.96, 40.66], [-2.2, 11.12, 40.57], [3.08, 10.81, 40.45], [-1.03, 4.69, 40.44], [3.19, 7.02, 40.36], [1.81, 2.68, 38.89], [0.55, 9.17, 38.83], [0.13, 12.9, 38.81], [-2.51, 8.65, 38.73], [-4.21, 6.93, 38.67], [1.48, 6.94, 38.67], [-2.5, 5.22, 38.6], [0.13, 0.98, 38.52], [0.55, 4.71, 38.51], [1.8, 11.2, 38.44], [3.19, 6.87, 36.97], [-1.04, 9.19, 36.9], [-2.62, 11.13, 36.89], [3.5, 10.82, 36.77], [-1.04, 4.92, 36.67], [-1.04, 12.99, 36.67], [0.12, 7.09, 36.58], [0.54, 14.84, 36.46], [4.66, 8.73, 36.45], [0.43, 11.04, 36.37], [1.81, 6.71, 34.9], [-2.63, 5.14, 34.84], [-2.22, 8.87, 34.83], [0.42, 4.62, 34.74], [-3.57, 10.98, 34.68], [2.14, 10.98, 34.68], [0.42, 1.2, 34.62], [3.49, 5.01, 34.54], [3.07, 8.74, 34.52], [-3.89, 7.18, 34.45], [0.45, 10.88, 32.96], [-1.05, 5.18, 32.94], [0.55, 7.11, 32.89], [0.09, 14.86, 32.78], [-1.04, 8.93, 32.69], [4.66, 8.98, 32.69], [-2.22, 3.08, 32.55], [-2.6, 10.8, 32.48], [-1.01, 12.72, 32.47], [-2.53, 7.01, 32.44], [1.79, 10.72, 30.85], [0.52, 1.12, 30.81], [0.26, 4.75, 30.97], [3.22, 8.71, 30.74], [1.56, 6.95, 30.7], [-4.3, 6.89, 30.66], [3.25, 5.17, 30.61], [0.09, 9.06, 30.53], [0.53, 12.7, 30.49], [1.86, 3.09, 30.49], [-2.38, 6.84, 29.34], [4.72, 9.11, 28.93], [3.1, 11.08, 28.72], [-2.23, 10.76, 28.78], [-1.16, 13.01, 28.69], [-0.96, 4.97, 28.95], [-0.26, 15.08, 28.92], [0.4, 6.8, 28.75], [-1.14, 8.5, 28.58], [0.65, 2.93, 28.17]], "largest_force_eV_per_A": 0.067}, "notes_on_the_results": {"warnings": ["MgAl₂O₄'s bare levels, and so the dipole, are those of its partly filled plane, and may be far from a real surface's. So may the line-up, where the crystals hardly bond."]}, "run_times": ["structure search with the learned potential PET-MAD and D3 (296 atoms): 1,437 s on 16 vCPUs (AMD EPYC).", "r²SCAN+rVV10 potentials and edges of a bulk crystal in our DFT code, 2 runs (14 to 40 atoms): 4 to 14 s each on 16 vCPUs (AMD EPYC).", "HSE06 band edges of a bulk crystal in our DFT code (14 atoms): 11 s on 16 vCPUs (Intel Xeon).", "HSE06 band edges of a bulk crystal in our DFT code (40 atoms): 18 s on 60 vCPUs (AMD EPYC).", "r²SCAN+rVV10 relaxation of a slab in our DFT code, 5 runs (100 to 296 atoms): 101 to 1,037 s each on 16 vCPUs (AMD EPYC).", "r²SCAN+rVV10 single point of a slab in our DFT code, 5 runs (100 to 296 atoms): 48 to 254 s each on 16 vCPUs (AMD EPYC, Intel Xeon)."]}